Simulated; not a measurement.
{"formula": "Ba2Ni4Ga3Sn", "space_group": "P-4m2", "property": "plasma frequency and Fermi velocity", "method": {"name": "r²SCAN", "program": "The DFT code and BoltzTraP2 26.3.1", "known_error": "In our tests on 28 metals, its plasma frequencies missed the measured ones by 13% in the median and were mostly too high, most of all in the magnets Fe and FeSn, at 1.7 and 2.6 times the measured."}, "notes": ["BoltzTraP2 interpolated the bands from 115 irreducible k-points. The sums over the Fermi surface are at 300 K, without spin–orbit coupling. The plasma frequency is Drude's, unscreened. All electrons are taken to have one mean free path λ, which isn't calculated. Correlations that make electrons heavier are left out."], "values": {"plasma_frequency_eV": 3.7, "rms_fermi_velocity_1e5_m_per_s": 4.07, "resistivity_times_mean_free_path_1e-16_ohm_m2": 15.6, "lowest_plasma_frequency_eV": 2.13, "highest_plasma_frequency_eV": 4.27, "resistivity_times_mean_free_path_along_best_axis_1e-16_ohm_m2": 11.7, "resistivity_times_mean_free_path_along_worst_axis_1e-16_ohm_m2": 47.4}, "structure": {"cell": {"a": 4.377, "c": 10.37}, "sites": [["Ba", "2g", 0, 0.5, 0.2375], ["Ni", "1a", 0, 0, 0], ["Ni", "1b", 0.5, 0.5, 0], ["Ni", "2g", 0, 0.5, 0.6299], ["Ga", "1c", 0.5, 0.5, 0.5], ["Ga", "2g", 0, 0.5, 0.8961], ["Sn", "1d", 0, 0, 0.5]], "relaxed_in": "r²SCAN", "starting_structure": "a guess, made by putting other elements into a known structure and scaling its cell"}, "ground_state": {"method": "r²SCAN", "program": "dft", "energy_above_hull_meV_per_atom": 205, "magnetic_order": "none"}, "notes_on_the_results": {"notes": ["The plasma frequency is 4.27 eV in the ab plane and 2.13 along c, with a root mean square of 3.70. On their own k-mesh, these sums have 0.63 states per eV and atom at the Fermi level.", "The resistivity times λ is 11.7 × 10⁻¹⁶ Ω m² in the ab plane and 47.4 along c, with a harmonic mean of 15.6."]}, "run_times": {"this_property": ["r²SCAN single point with band energies (10 atoms, 256 k-points, bands at 50 k-points): 33 s on 4 vCPUs (AMD EPYC).", "r²SCAN single point with band energies, 2 runs (10 atoms, 256 k-points): 23 s (bands at 115 k-points) and 35 s (bands at 320 k-points) on 16 vCPUs (AMD EPYC).", "BoltzTraP2, band interpolation and Boltzmann transport, 2 runs (10 atoms): 5 s (9 bands, 50 irreducible k-points) and 6 s (10 bands, 115 irreducible k-points) on 4 vCPUs (AMD EPYC).", "Together these used 18 vCPU-minutes."]}}